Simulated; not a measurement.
{"reaction": "SiF4 + N2H4 → SiF3NHNH2 + HF", "what": "Protolysis in the gas: the NH2NH of N2H4 takes the place of F on Si, and that leaves with its H.", "about": "One reaction of two uncharged molecules in the gas. The first is a precursor for atomic layer or chemical vapour deposition, a fragment of one or the product of its earlier exchanges, and the other a co-reactant, etchant, by-product or radical that it may meet. Such reactions run where doses overlap, and are only analogues of those on a surface. The reaction was listed by rule, so the same pair may react faster in another way, and its molecules may never have been made. Each is taken as a monomer, though some, such as BH3 and many of Al's, dimerise. Formulas show which atoms are joined, and no multiple bonds.", "method": {"program": "PySCF 2.15.1, in Gaussian basis sets with density fitting. Elements beyond Kr have scalar-relativistic core potentials, and lighter ones no relativity.", "search": "The learned potential OrbMol-v2 searched each molecule's shapes, conformers and spins. It sought the path from random guesses with the bonds half made, and by drawing the free molecules together, and followed each saddle down on both sides. Isomers of one complex are taken to interconvert freely.", "structures": "The lowest few forms of each molecule and the lowest path's saddles were relaxed in ωB97X-D3(BJ), in def2-TZVP with def2-SVP on C and H. So were that path's intermediates, and the reactants' complex and the deepest one where the potential binds them by over 34 kJ/mol, in one whole spin. That functional also gave the harmonic vibrations (by finite differences), the dipoles, the Mayer bond orders and the Hirshfeld charges, whose free atoms are spherical, spin-restricted Hartree–Fock ones.", "energies": "Single points on those structures in def2-TZVPD, with no counterpoise correction. ωB97M-V is the main method, and each molecule has the spin that is lowest in it. Open shells are unrestricted, and so is a singlet saddle, pair's complex or molecule with a partly filled d shell, where ωB97X-D3(BJ) finds that lower. Those states were tested for stability only in that functional, from which the others start. The d⁰ molecules of Cr, Ru and Os were tested too, unless a doubt says otherwise, but are taken as open shells only where all four functionals prefer that by 8 kJ/mol or more, since exact exchange favours it. Other singlet molecules are restricted and untested. r²SCAN has no exact exchange, and usually puts barriers too low. Spin–orbit coupling is left out, but for the levels of free O, OH and halogen atoms, which are from separate first-order PBE0 runs in our DFT code.", "CCSD(T)": "On restricted Hartree–Fock orbitals with a frozen core, in def2-TZVPP, plus MP2's change on going to def2-QZVPP. It isn't extrapolated to a complete basis. Transition metals' outer s and p shells, and the d shells of Ga to Br and In to I, are correlated in these valence bases with no counterpoise correction, which overbinds their saddles and complexes (by up to 26 kJ/mol, or 39%, in a few tests in MP2).", "thermal_terms": "Ideal gases at 1 bar, of rigid rotors with unscaled harmonic vibrations, each in one conformer. The entropy of modes under about 100 cm⁻¹ is damped by Grimme's formula. All the methods share these terms.", "rates": "Transition-state theory from the free reactants over each saddle, with Eckart's tunnelling. That is in series with their meeting, as hard spheres 5 Å across, and with the products' parting, by detailed balance with such a meeting (or for a single product, with its falling apart at kT/h). They're forward rates, in the limit of high pressure, with any complex in a steady state. An error of 10 kJ/mol changes one eightfold at 300 °C. The shared entropies' error can be tenfold too, and isn't in the spread."}, "known_errors": ["Against measurements on small molecules, ωB97M-V missed three of our five marks. Its reaction enthalpies are off by 7 kJ/mol on average (8%) in 27 cases with no transition metal, which passed, and by 20 (24%) in 14 with one, which missed. Its 16 rates of abstraction are off threefold on average, which passed. Its 12 other rates are off twentyfold, and their changes between like cases by 106%, which missed. The worst are its only two of transition metals: Ti(NMe2)4 with NH3 is ten million times too slow, for no known reason, and Fe(CO)4 with H2, which changes spin, 20,000 times too fast. Its 20 activation energies are off by 7 kJ/mol (42%), which missed. In that order CCSD(T), which lacks that Ti case, is off by 6%, 16%, elevenfold, eightfold and 21%. Four more cases have no calculated rate. Nearly all the rates are of silanes and germanes, and none is of Mo, W, Ru, Rh or Ir, nor of an exchange between centres, a silylation, an addition to an oxo or a transfer of O.", "In 47 random cases with a rate, most of them small, a separate search from other random starts gave one over ten times higher in 1 (2%), by 300,000 times, and over ten times lower in 2.", "DFT refines only the potential's lowest saddle for a stage, unless that fails. "], "molecules": {"SiF4": {"spin": "singlet", "reacting_bonds": ["Si–F 1.57 Å, order 1.20"], "charges_e": ["Si +0.69"], "dipole_D": 0.0, "symmetry_number": 12}, "N2H4": {"spin": "singlet", "reacting_bonds": ["H–N 1.02 Å, order 0.99"], "dipole_D": 2.04, "symmetry_number": 2}, "SiF3NHNH2": {"spin": "singlet", "reacting_bonds": ["Si–N 1.68 Å, order 1.22; summed over that group's 2 donor atoms, 1.27"], "charges_e": ["Si +0.60"], "dipole_D": 4.01, "symmetry_number": 1}, "HF": {"spin": "singlet", "reacting_bonds": ["H–F 0.93 Å, order 0.97"], "dipole_D": 1.9, "symmetry_number": 1}}, "reaction_enthalpy_at_298_K_kJ_mol": {"ωB97M-V": 66.7, "PW6B95-D3(BJ)": 68.4, "PBE0-D3(BJ)": 63.5, "r²SCAN-D4": 72.2, "CCSD(T)": 71.8, "range": "8.7 kJ/mol, 13% of their mean size", "signs": "agree"}, "of_which_zero_point_kJ_mol": -8.9, "reaction_entropy_at_298_K_J_mol_K": 3.9, "ωB97M-V_reaction_free_energy_at_1_bar_kJ_mol": {"100 °C": 65.5, "200 °C": 65.1, "300 °C": 64.5, "400 °C": 63.7}, "paths": [{"whole_spin": "singlet", "tries": 264, "path": "The lowest found. A lower one may exist.", "stages": [{"saddle_between": "the reactants' complex and the products' complex, by descents in DFT", "imaginary_mode_cm-1": "702i", "enthalpy_over_the_free_reactants_at_298_K_kJ_mol": {"ωB97M-V": 98.1, "PW6B95-D3(BJ)": 101.8, "PBE0-D3(BJ)": 91.1, "r²SCAN-D4": 88.4, "CCSD(T)": 114.4, "range": "26.0 kJ/mol, 26% of their mean size", "signs": "agree"}, "of_which_zero_point_kJ_mol": -4.4, "entropy_at_298_K_J_mol_K": -147.9, "parting": ["Si–F 2.12 Å, order 0.42", "H–N 1.30 Å, order 0.45"], "forming": ["Si–N 1.80 Å, order 0.95; summed over that group's 2 donor atoms, 1.02", "H–F 1.14 Å, order 0.51"], "charge_on_the_first_reactants_atoms_e": -0.24, "structure_Å": "F 0.00 0.00 0.00; Si -0.78 -0.80 1.16; F -1.34 0.40 2.00; F -1.77 -1.69 0.31; F -1.43 -1.97 2.80; N 1.72 -0.80 2.33; H 1.47 -0.38 3.22; H 1.84 -0.06 1.65; N 0.62 -1.63 1.92; H 0.99 -2.42 1.40; H -0.30 -2.02 2.74"}], "lowest_complexes_found": [{"what": "the reactants' complex", "enthalpy_over_the_free_reactants_at_298_K_kJ_mol": {"ωB97M-V": -45.2, "PW6B95-D3(BJ)": -44.4, "PBE0-D3(BJ)": -45.6, "r²SCAN-D4": -50.5, "range": "6.1 kJ/mol, 13% of their mean size", "signs": "agree"}, "entropy_at_298_K_J_mol_K": -150.3, "parting": ["Si–F 1.61 Å, order 1.05", "H–N 1.02 Å, order 0.98"], "forming": ["Si–N 2.04 Å, order 0.67; summed over that group's 2 donor atoms, 0.70", "H–F 2.42 Å, order 0.00"], "charge_on_the_first_reactants_atoms_e": -0.32}]}], "rates": {"°C": [100, 200, 300, 400], "log10_rate_constant_cm3_per_molecule_and_s": {"ωB97M-V": [-27.8, -24.7, -22.7, -21.3], "PW6B95-D3(BJ)": [-28.3, -25.2, -23.1, -21.6], "PBE0-D3(BJ)": [-26.8, -24.0, -22.1, -20.7], "r²SCAN-D4": [-26.4, -23.7, -21.9, -20.5], "CCSD(T)": [-30.0, -26.5, -24.2, -22.6], "range": [3.6, 2.8, 2.3, 2.1]}, "ωB97M-V_log10_chance_per_collision": [-18.4, -15.5, -13.5, -12.1], "ωB97M-V_limited_at_300_°C_by": "a saddle", "ωB97M-V_tunnelling_factor_at_the_highest_saddle": [1.4, 1.2, 1.1, 1.1]}, "run_times": ["search over shapes, conformers and spins, with the learned potential OrbMol-v2, 4 runs (2 to 9 atoms): 12 to 21 s each on 4 vCPUs (AMD EPYC).", "ωB97X-D3(BJ) relaxations and vibrations, and single points in four functionals, in PySCF, 2 runs (5 to 9 atoms): 58 to 281 s each on 8 vCPUs (AMD EPYC, Intel Xeon).", "ωB97X-D3(BJ) relaxations and vibrations, and single points in four functionals, in PySCF, 2 runs (2 to 6 atoms): 10 to 35 s each on 4 vCPUs (AMD EPYC).", "search for a reaction's path, with the learned potential OrbMol-v2, 2 runs (11 atoms): 318 to 602 s each on 16 vCPUs (AMD EPYC).", "ωB97X-D3(BJ) saddle search and vibrations, and single points in four functionals, in PySCF (11 atoms): 1,033 s on 8 vCPUs (AMD EPYC).", "ωB97X-D3(BJ) relaxation of a complex, its vibrations, and single points in four functionals, in PySCF (11 atoms): 357 s on 8 vCPUs (Intel Xeon).", "CCSD(T) in a triple-zeta basis, and MP2 in that and a quadruple-zeta one, in PySCF (11 atoms): 822 s on 16 vCPUs (AMD EPYC).", "CCSD(T) in a triple-zeta basis, and MP2 in that and a quadruple-zeta one, in PySCF, 2 runs (5 to 9 atoms): 86 to 550 s each on 8 vCPUs (AMD EPYC, Intel Xeon).", "CCSD(T) in a triple-zeta basis, and MP2 in that and a quadruple-zeta one, in PySCF, 2 runs (2 to 6 atoms): 4 to 22 s each on 4 vCPUs (AMD EPYC)."]}